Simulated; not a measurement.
{"formula": "Ba3YSb3", "space_group": "C2/c", "property": "Bader charges", "method": {"name": "r²SCAN+rVV10, with Bader's analysis of the density", "program": "our DFT code", "known_error": "In our tests on over 100 crystals, our DFT code's and VASP's mean charges of an element differed by 0.01 e in the median, and by about 0.3 e at most, in perchlorates, where our DFT code's match a calculation with all the electrons."}, "notes": ["A Bader charge is not an oxidation state: in a salt it's usually smaller, and in an alloy it also counts how the atoms share the space.", "Our own script averages the atoms' charges, and gives any maximum of the density on a bond between two like atoms of a non-metal or metalloid to those atoms.", "The values leave out spin–orbit coupling.", "The remaining notes are on the crystal's structure and ground state.", "Without spin–orbit coupling, a narrow gap in r²SCAN+rVV10 of a compound of Sb, Te, Hg or Tl can be too wide as well as too narrow."], "structure": {"cell": {"a": 10.601, "b": 13.646, "c": 8.612, "beta": 119.89}, "sites": [["Ba", "4a", 0, 0, 0], ["Ba", "8f", 0.1668, 0.2925, 0.1966], ["Y", "4e", 0, 0.5591, 0.25], ["Sb", "4e", 0, 0.7873, 0.25], ["Sb", "8f", 0.2017, 0.4312, 0.5707]], "relaxed_in": "r²SCAN+rVV10", "starting_structure": "a guess, made by putting other elements into another crystal's structure, and relaxing or resizing it with learned potentials"}, "values": {"mean_charges_e": {"Ba": 1.27, "Y": 1.68, "Sb": -1.83}, "mean_basin_volumes_Å3": {"Ba": 31.0, "Y": 18.9, "Sb": 52.7}}, "ground_state": {"method": "r²SCAN+rVV10", "program": "our DFT code", "energy_above_hull_meV_per_atom": 0, "magnetic_order": "none"}, "run_times": {"this_property": ["Our DFT code, r²SCAN+rVV10 single point with Bader charges (14 atoms, 80 k-points): 13 s on 16 vCPUs (AMD EPYC)."]}}